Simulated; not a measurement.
{"formula": "Gd3Bi5O12", "space_group": "I-43m", "property": "effective masses", "method": {"name": "r²SCAN without spin–orbit coupling or phonons, as the bare bands' conductivity masses, averaged over each edge's carriers at 300 K", "program": "The DFT code and BoltzTraP2 26.3.1", "known_error": "We have no test on magnets or on bands as narrow as its holes', whose masses depend strongly on the functional, and whose real carriers often hop as small polarons."}, "notes": ["The distance to the next band is the least at one k-point, among the states within 0.1 eV of the edge.", "A density-of-states mass is that of one band with both spins which would hold as many carriers.", "Spin–orbit coupling on its heavy atoms can change the masses markedly.", "The moments are held in their order, which a real crystal may have lost at 300 K. Another order, even of nearly the same energy, can halve or double a heavy mass.", "Coordinates of k are in the reciprocal axes of the conventional cell.", "The remaining notes are on the crystal's structure and ground state.", "With spin–orbit coupling a gap in r²SCAN is usually too narrow, so it needn't be nearer the real one than the gap without.", "r²SCAN can choose the wrong magnetic order, or give one to a crystal that really has none."], "caution": "Some of these results are doubtful; see the notes after them.", "structure": {"cell": {"a": 11.077}, "sites": [["Gd", "12d", 0.25, 0.5, 0], ["Bi", "8c", 0.24, 0.24, 0.24], ["Bi", "12e", 0.2811, 0, 0], ["O", "24g", 0.1048, 0.1048, 0.395], ["O", "24g", 0.1374, 0.1374, 0.6561]], "relaxed_in": "r²SCAN", "starting_structure": "a guess, made by putting other elements into a known structure and scaling its cell"}, "values": {"electron_mass_mₑ": 2.4, "electron_density_of_states_mass_mₑ": 6.3, "effective_density_of_conduction_states_at_300_K_per_cm3": 3.9e+20, "conduction_bottom_at": "near k = (0.25, 0.25, 0.23)", "distance_to_the_next_conduction_band_of_its_spin_eV": 0.05, "distance_to_the_conduction_bottom_of_the_other_spin_eV": 0.01, "hole_mass_mₑ": 4.1, "hole_density_of_states_mass_mₑ": 3.1, "effective_density_of_valence_states_at_300_K_per_cm3": 1.3e+20, "valence_top_at": "Γ", "distance_to_the_next_valence_band_of_its_spin_eV": 0.0, "distance_to_the_valence_top_of_the_other_spin_eV": 0.04}, "ground_state": {"method": "r²SCAN", "program": "dft", "energy_above_hull_meV_per_atom": 0, "magnetic_order": "ferrimagnetic", "kind_of_order_is_decided_in_this_method": false}, "notes_on_the_results": {"notes": ["HSE06 puts the valence top near k = (0.25, 0.25, 0.23), so the holes' masses may differ from these.", "The remaining notes are on the crystal's structure and ground state.", "The magnetic order is undecided, since the lowest states are too close to rank with confidence.", "The gap depends on the order: in r²SCAN and on the same k-points, another state, with opposed spins and no net moment, has a gap that is 0.06 eV wider.", "The ground state's band edges weren't searched for again with spin–orbit coupling, so its gap with that may be too wide.", "Without spin–orbit coupling, a wide gap in r²SCAN of an oxide of Bi is typically within about 10% of the measured edge of absorption."]}, "run_times": {"this_property": ["r²SCAN single point with band energies, 9 runs (40 atoms, 4×4×4 k-mesh, spin-polarised): from 53 s (bands at 1 k-point) to 5.9 min (bands at 160 k-points) on 16 vCPUs (AMD EPYC), summing to 36 min.", "BoltzTraP2, band interpolation and Boltzmann transport (40 atoms, 25 bands, 356 irreducible k-points): 6 s on 4 vCPUs (AMD EPYC).", "Together these used 9.6 vCPU-hours."]}}